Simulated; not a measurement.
{"material": "amorphous As₂₁Ga₁₃Te₆₆", "family": "chalcogenide glasses", "design": {"Ge": 0, "As": 21, "Sb": 0, "Si": 0, "Ga": 13, "chalcogens": {"Te": 100}}, "nominal_atomic_percent": {"As": 21, "Ga": 13, "Te": 66.0}, "method": "One small cell of this glass, which a learned potential quenched from the melt. r²SCAN-D3 in the DFT code relaxed the atoms without spin, in a cell whose volume the potential had set, and HSE06 was run on the result. A gap lies between a cell's highest filled and lowest empty levels at Γ. The gap without tail states leaves about four orbitals per hundred atoms out of each band. The formation energy is from the elements' crystals, with no correction. The quench is many orders of magnitude faster than any real melt's, and the glass has no hydrogen or pores, so a deposited film may be denser or lighter. This composition may crystallise or unmix when it is really melted. In tests r²SCAN-D3 lowered the potential's resting cells by 20 to 75 meV/atom, so the potential's structures are approximate.", "check_against_measurements": "None of these values has been checked against measurements.", "atoms_in_the_cell": {"As": 16, "Ga": 10, "Te": 51}, "shows_crystalline_order": false, "formation_energy_ev_per_atom": -0.028, "r2scan_gap_ev": 0.287, "r2scan_gap_without_tail_states_ev": 1.039, "hse06_gap_ev": 0.41, "hse06_gap_without_tail_states_ev": 1.368, "relaxation": {"converged": true, "steps": 26, "energy_change_ev": -3.294, "largest_force_left_ev_per_angstrom": 0.057}, "structure_from_the_learned_potential": {"cubic_cell_side_angstrom": 13.75, "positions_angstrom": {"As": [[12.222, 1.005, 10.012], [4.088, 5.084, 7.48], [9.598, 11.652, 1.165], [1.723, 4.879, 4.767], [12.676, 0.749, 3.841], [2.039, 3.722, 6.935], [1.886, 11.448, 4.812], [2.529, 13.745, 10.614], [1.204, 11.827, 11.534], [10.261, 1.002, 3.187], [9.445, 8.175, 2.547], [8.62, 1.781, 8.716], [7.609, 1.27, 0.634], [4.182, 8.599, 6.062], [10.882, 4.546, 9.202], [0.728, 5.614, 12.511]], "Ga": [[11.992, 6.569, 5.152], [6.382, 5.953, 0.244], [0.951, 0.869, 0.187], [11.502, 8.836, 8.445], [9.609, 11.997, 9.479], [4.023, 8.064, 12.232], [7.713, 4.034, 3.006], [1.96, 5.98, 10.353], [2.537, 11.393, 13.604], [6.362, 12.669, 7.413]], "Te": [[13.546, 7.985, 6.857], [9.414, 8.966, 6.838], [13.49, 2.843, 1.412], [2.555, 8.494, 10.165], [5.858, 13.408, 11.063], [5.216, 12.586, 5.057], [4.837, 10.277, 13.266], [5.929, 3.563, 6.428], [12.927, 12.21, 2.507], [12.356, 13.267, 6.172], [10.908, 7.254, 10.524], [9.45, 9.244, 0.117], [12.961, 4.13, 4.895], [11.349, 2.121, 7.691], [12.107, 3.375, 11.221], [13.075, 10.651, 4.971], [2.752, 10.552, 7.137], [9.568, 6.305, 6.119], [6.239, 1.903, 2.75], [12.986, 12.979, 12.798], [0.911, 0.733, 8.698], [9.348, 0.471, 10.92], [2.577, 9.379, 3.318], [9.673, 3.177, 4.578], [6.138, 5.785, 4.218], [8.364, 4.148, 9.827], [12.089, 11.207, 9.326], [9.404, 10.621, 3.595], [8.655, 4.85, 0.726], [5.748, 2.019, 12.634], [10.92, 1.97, 0.815], [2.951, 1.31, 5.732], [8.136, 10.203, 10.652], [2.877, 13.429, 1.436], [5.663, 1.205, 8.624], [4.25, 4.402, 0.377], [5.775, 10.663, 9.179], [6.133, 9.98, 4.873], [0.284, 5.477, 8.359], [6.033, 7.737, 2.148], [2.068, 2.174, 11.974], [6.298, 6.938, 11.611], [12.015, 7.605, 2.753], [2.623, 2.775, 3.425], [4.031, 4.369, 9.99], [5.74, 7.925, 8.1], [13.03, 7.81, 12.238], [0.938, 9.574, 1.044], [8.913, 12.531, 7.007], [7.103, 12.444, 0.912], [2.558, 6.769, 0.402]]}}, "structure_relaxed_by_dft": {"cubic_cell_side_angstrom": 13.75, "positions_angstrom": {"As": [[12.036, 1.269, 10.064], [4.49, 4.085, 7.774], [9.733, 11.635, 0.936], [1.818, 4.688, 5.428], [12.882, 0.868, 3.933], [2.099, 3.313, 7.475], [2.23, 11.482, 4.916], [2.719, 0.005, 10.633], [1.18, 12.1, 11.721], [10.591, 1.37, 3.125], [9.441, 8.307, 2.683], [8.549, 1.644, 8.48], [8.02, 1.565, 0.551], [3.797, 8.067, 5.719], [10.783, 4.737, 8.999], [0.382, 5.56, 12.677]], "Ga": [[11.907, 6.544, 5.239], [6.22, 5.95, 0.034], [1.5, 1.365, 0.157], [11.352, 8.921, 8.429], [9.56, 11.902, 9.36], [3.767, 8.243, 12.238], [7.8, 4.318, 2.904], [1.424, 6.336, 10.601], [2.644, 11.616, 13.617], [6.319, 12.34, 7.354]], "Te": [[13.431, 7.915, 7.03], [9.297, 9.055, 6.797], [0.569, 3.224, 1.731], [2.015, 8.812, 10.459], [6.409, 13.229, 11.499], [5.363, 12.215, 4.906], [4.874, 10.309, 13.279], [5.534, 3.157, 5.541], [13.267, 12.362, 2.345], [12.4, 13.199, 6.091], [10.64, 7.188, 10.418], [9.305, 9.144, 0.167], [12.992, 4.147, 4.923], [11.604, 2.184, 7.66], [11.679, 3.604, 11.273], [13.291, 10.748, 4.824], [2.728, 10.053, 7.126], [9.587, 6.256, 6.357], [6.476, 2.045, 2.581], [13.239, 13.542, 13.17], [1.264, 13.35, 8.476], [9.523, 0.467, 10.745], [3.135, 9.835, 3.042], [9.629, 3.368, 4.65], [6.066, 6.077, 3.915], [8.147, 4.101, 9.196], [11.976, 11.074, 9.698], [9.421, 10.865, 3.451], [8.591, 4.997, 0.488], [6.37, 2.244, 12.372], [11.628, 2.727, 1.127], [2.735, 0.9, 6.526], [7.675, 10.518, 10.587], [3.431, 13.734, 1.137], [5.948, 0.847, 8.801], [4.048, 4.257, 0.143], [5.373, 10.437, 8.867], [5.965, 9.468, 4.923], [0.107, 5.55, 8.475], [5.847, 7.845, 1.755], [1.654, 2.318, 11.355], [5.775, 6.77, 11.319], [11.996, 7.649, 2.854], [3.116, 3.013, 3.878], [3.78, 4.487, 10.969], [4.823, 6.695, 7.791], [12.163, 7.356, 12.781], [1.043, 9.848, 1.155], [8.892, 12.376, 6.89], [7.265, 12.715, 0.641], [2.409, 6.75, 0.378]]}}, "run_times": ["a learned potential's quench at 0.5 K/ps in LAMMPS, 4 melts to a run, 4 runs (400 atoms): 4,059 to 4,099 s each on 4 vCPUs (Intel Xeon).", "a learned potential's quench of 6 small cells in LAMMPS (82 atoms): 199 s on 4 vCPUs (AMD EPYC).", "r²SCAN-D3 relaxation, 6 runs (77 to 82 atoms): 182 to 665 s each on 16 vCPUs (AMD EPYC, Intel Xeon).", "r²SCAN-D3 single point, 6 runs (77 to 82 atoms): 10 to 62 s each on 16 vCPUs (AMD EPYC, Intel Xeon).", "HSE06 single point, 6 runs (77 to 82 atoms): 24 to 109 s each on 16 vCPUs (AMD EPYC, Intel Xeon)."]}